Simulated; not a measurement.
{"property": "nucleation of a metal on a surface: a small cluster, flat against heaped", "metal": "Sb", "atoms": 2, "substrate": "bare AlN(10-10)", "series": ["Sb clusters on bare AlN(10-10), by the number of atoms", "Clusters of 2 atoms on bare AlN(10-10), by the metal", "Clusters of 2 Sb atoms, by the substrate"], "slab": "The slab was cut from the bulk crystal, with 4 bilayers and a bare, relaxed back. The lowest 2 are held. Its cell has 96 atoms.", "method": "Plane-wave PAW DFT, with a dipole correction, a 2×2 k-mesh and 0.03 eV of Gaussian smearing, from which the energies are extrapolated to none. r²SCAN+rVV10 (cutoff 510 eV) chose the structures. PBEsol (510 eV) and rev-vdW-DF2 (510 eV) relaxed those again wherever they give a value, with no wider search. All are on r²SCAN+rVV10's lattice. HSE06+D3(BJ) (510 eV) gives single points on r²SCAN+rVV10's structures. In the DFT code each final energy had a search for lower electronic states with collinear spins, which doesn't try every magnetic order. There is no spin–orbit, zero-point or thermal term, and no vibrations were calculated. The free atom is in each method's lowest state, which needn't be the real atom's.", "search": "The learned potentials PET-MAD-S v1.6.0 and PET-OMat-S v1.0.0 (with D3) and a third one relaxed 350 random, grown and altered starts, and any that split or came within 4.3 Å of its periodic image was dropped. r²SCAN+rVV10 at 450 eV on a 1×1 k-mesh shifted off Γ began to relax 10 of their low structures, and went on with 2, of which 1 had the full settings. A potential also chose some of the relaxations' steps, but every structure here ends on DFT's own forces (at most 0.06 eV/Å, or 0.08 in the other relaxed methods).", "definitions": "A cluster is heaped if an atom sits on top of others, or stands over 1.2 Å above one and clearly further from the slab, so an upright one counts. Any other is called flat, and can be tilted, puckered or even three-dimensional. Either may be a saddle. One under which a bond of the slab has parted counts apart, as reacted. Reactions, alloying and defects weren't searched for. But for their difference, the energies are of the lower of flat and heaped, and a positive binding is a gain.", "known_errors": "This method missed our own marks against measurements. In r²SCAN+rVV10, dimers' binding on metals had a median error of 47% (0.09 eV; always guessing the measured median gives 34%), too strong in 6 of 14, with the right sign in 10 of 11 changes over 0.1 eV. Lone atoms' binding, nearly all on metals, had a median error of 26% (0.53 eV; always guessing the measured median gives 15%), too strong in 21 of 26, with the right sign in 48 of 62 changes over 0.1 eV. Whether the flat cluster of six is the lower gave the observed wetting in 50 of 59 pairs, and wrongly said 'wets' in 9 and 'does not wet' in 0, while guessing that metals alone are wetted gets 50. No nitride, silica or passivated face was among these. A search of twice the effort from another seed, on 25 random pairs of this sort, ended over 0.1 eV lower for 8 of 129 structures and as much higher for 1 (by at most 1.2 eV, or 11% of that one's binding against free atoms). It found 6 forms that the first hadn't, and missed 3. With a denser mesh (and a metal one layer thicker) or a wider sheet, the binding per atom of 12 clusters of four against free atoms moved by at most 0.09 eV (2%). Heaped less flat moved by at most 0.11 eV (10% of its mean size), but for one case whose new search missed the lowest heap, by 2.0 eV.", "energies_eV": {"binding per atom, against lone adatoms": {"r²SCAN+rVV10": 0.71, "PBEsol": 0.84, "rev-vdW-DF2": 0.77, "HSE06+D3(BJ)": 0.77}, "binding of the last atom, against a lone adatom": {"r²SCAN+rVV10": 1.43, "PBEsol": 1.69, "rev-vdW-DF2": 1.54, "HSE06+D3(BJ)": 1.54}, "binding per atom, against free atoms": {"r²SCAN+rVV10": 3.02, "PBEsol": 3.28, "rev-vdW-DF2": 3.15, "HSE06+D3(BJ)": 3.31}}, "agreement_on_the_sign": {"binding per atom, against lone adatoms": "all 4 methods agree"}, "forms_not_found": {"heaped": "Of the heaped structures that r²SCAN+rVV10 followed, 2 became flat."}, "structures_in_r²SCAN+rVV10": {"surface_cell_ang": [[10.56, 0.0], [-4.69, 8.77]], "flat": {"shape": "a line", "raised_atoms": 0, "distances_between_neighbours_ang": [2.93], "each_atom's_nearest_in_the_slab_ang": ["N 2.20", "N 2.20"], "heights_over_the_clean_slab's_highest_atom_but_H_ang": [1.95, 1.95], "largest_move_of_a_slab_atom_but_H_ang": 0.29, "bader_charge_e": -0.25, "atoms'_Hirshfeld_moments_muB": [0.0, 0.0], "moment_of_the_cell_muB": 0.0, "highest_filled_and_lowest_empty_level_on_the_mesh_from_the_vacuum_eV": [-4.89, -3.24], "binding_within_the_cluster_lifted_off_and_frozen_eV": 2.08, "binding_of_that_frozen_cluster_to_the_slab_eV": 3.97, "distance_to_its_periodic_image_ang": 8.1, "atoms_from_its_middle_ang": ["Sb -1.29 -0.69 0.00", "Sb 1.29 0.69 0.00"], "nearest_slab_atoms_ang": ["N 1.85 -0.21 -1.93", "N -0.85 -1.66 -1.93", "Al -2.33 1.11 -1.88", "Al 0.38 2.56 -1.88", "Al 0.19 -0.35 -2.82", "Al -2.57 -1.88 -2.77", "Al 2.99 1.09 -2.77"]}}, "states_in_HSE06+D3(BJ)": {"flat": {"moment_of_the_cell_muB": 0.0, "highest_filled_and_lowest_empty_level_on_the_mesh_from_the_vacuum_eV": [-5.15, -2.94]}, "clean slab": {"band_edges_from_the_vacuum_on_a_2x2_mesh_through_Gamma_eV": [-6.3, -2.43]}}, "lone_adatom": {"binding_against_the_free_atom_eV": {"r²SCAN+rVV10": 2.31, "PBEsol": 2.43, "rev-vdW-DF2": 2.38, "HSE06+D3(BJ)": 2.54}, "in_r²SCAN+rVV10": {"each_atom's_nearest_in_the_slab_ang": ["N 2.19"], "heights_over_the_clean_slab's_highest_atom_but_H_ang": [1.95], "largest_move_of_a_slab_atom_but_H_ang": 0.3, "bader_charge_e": -0.12, "atoms'_Hirshfeld_moments_muB": [0.8], "moment_of_the_cell_muB": 1.0, "highest_filled_and_lowest_empty_level_on_the_mesh_from_the_vacuum_eV": [-5.12, -3.54]}}, "free_atom's_unpaired_electrons": {"r²SCAN+rVV10": 3.0, "PBEsol": 3.0, "rev-vdW-DF2": 3.0, "HSE06+D3(BJ)": 3.0}, "clean_slab_in_r²SCAN+rVV10": {"band_edges_from_the_vacuum_on_a_2x2_mesh_through_Gamma_eV": [-5.83, -2.68]}, "run_times": ["relaxations with a learned potential, and not DFT, 5 runs (97 to 98 atoms): 1 to 10 s each on one shared H100.", "search for a cluster's structures on the learned potential PET-MAD-S v1.6.0, 2 runs (97 to 98 atoms): 134 to 397 s each on 8 vCPUs (AMD EPYC, Intel Xeon).", "search for a cluster's structures on the learned potential PET-OMat-S v1.0.0, 2 runs (97 to 98 atoms): 135 to 215 s each on 8 vCPUs (AMD EPYC, Intel Xeon).", "r²SCAN+rVV10 points of a first look at a cluster, in the DFT code, 8 runs (97 to 98 atoms): 71 to 124 s each on 8 vCPUs (AMD EPYC 9755, Intel Xeon).", "r²SCAN+rVV10 points of a first look at a cluster (first steps chosen on PET-MAD-S v1.6.0, corrected to them), in the DFT code, 3 runs (97 to 98 atoms): 109 to 186 s each on 8 vCPUs (AMD EPYC 9755, Intel Xeon).", "r²SCAN+rVV10 points of a first look at a cluster (first steps chosen on PET-OMat-S v1.0.0, corrected to them), in the DFT code, 6 runs (97 to 98 atoms): 81 to 176 s each on 8 vCPUs (AMD EPYC 9755).", "r²SCAN+rVV10 points that relax a cluster, in the DFT code (98 atoms): 58 s on 8 vCPUs (Intel Xeon).", "r²SCAN+rVV10 points that relax a cluster (first steps chosen on PET-OMat-S v1.0.0, corrected to them), in the DFT code (98 atoms): 146 s on 8 vCPUs (AMD EPYC 9755).", "r²SCAN+rVV10 points that relax a cluster, with the search for lower states, in the DFT code, 2 runs (97 to 98 atoms): 101 to 212 s each on 16 vCPUs (Intel Xeon).", "PBEsol points that relax a cluster, with the search for lower states, in the DFT code, 2 runs (97 to 98 atoms): 71 to 82 s each on 16 vCPUs (AMD EPYC, Intel Xeon).", "rev-vdW-DF2 points that relax a cluster, with the search for lower states, in the DFT code, 2 runs (97 to 98 atoms): 58 to 128 s each on 16 vCPUs (AMD EPYC, Intel Xeon 6975P-C).", "HSE06+D3(BJ) single point of a cluster on its slab, with the search for lower states, in the DFT code, 2 runs (97 to 98 atoms): 549 to 654 s each on 32 vCPUs (AMD EPYC 9755).", "r²SCAN+rVV10 single points of a cluster lifted off its slab, with the search for lower states, in the DFT code (2 atoms): 82 s on 8 vCPUs (AMD EPYC 9755).", "r²SCAN+rVV10 relaxation of a clean slab (96 atoms): 105 s on 16 vCPUs (AMD EPYC).", "test of whether clusters break a slab's bonds, on the learned potential PET-MAD-S v1.6.0 (100 atoms): 103 s on 4 vCPUs (Intel Xeon).", "test of whether clusters break a slab's bonds, on the learned potential PET-OMat-S v1.0.0 (100 atoms): 92 s on 4 vCPUs (Intel Xeon).", "drawing of a cluster's random starts, 8 runs (97 to 100 atoms): 2 to 5 s each on 4 vCPUs (AMD EPYC, Intel Xeon).", "PBEsol relaxation of a clean slab, 2 runs (96 atoms): 12 to 35 s each on 16 vCPUs (AMD EPYC).", "rev-vdW-DF2 relaxation of a clean slab, 2 runs (96 atoms): 19 to 56 s each on 16 vCPUs (AMD EPYC).", "r²SCAN+rVV10 single point of a clean slab, with the search for lower states, in the DFT code (96 atoms): 53 s on 16 vCPUs (AMD EPYC).", "r²SCAN+rVV10 states of a free atom in the DFT code (1 atoms): 122 s on 8 vCPUs (AMD EPYC).", "r²SCAN+rVV10 single point of a clean slab, for its band edges, in the DFT code (96 atoms): 10 s on one H200.", "PBEsol single point of a clean slab, with the search for lower states, in the DFT code (96 atoms): 61 s on 16 vCPUs (AMD EPYC).", "PBEsol states of a free atom in the DFT code (1 atoms): 46 s on 8 vCPUs (Intel Xeon).", "rev-vdW-DF2 single point of a clean slab, with the search for lower states, in the DFT code (96 atoms): 62 s on 16 vCPUs (AMD EPYC).", "rev-vdW-DF2 states of a free atom in the DFT code (1 atoms): 109 s on 8 vCPUs (Intel Xeon).", "HSE06+D3(BJ) single point of a clean slab, with the search for lower states, in the DFT code (96 atoms): 27 s on one H200.", "HSE06+D3(BJ) states of a free atom in the DFT code (1 atoms): 38 s on 8 vCPUs (Intel Xeon).", "HSE06+D3(BJ) single point of a clean slab, for its band edges, in the DFT code (96 atoms): 9 s on one H100."]}